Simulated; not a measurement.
{"series": "Local modes of Ge_Si–H_i in silicon, by charge", "what_changes": "the charge", "about": "These values are gathered from the members' own records, and the series may have further members that aren't given here. A pair of members is compared in the methods that have both. The methods disagree on it if two put it in opposite orders, each by more than any stated margin, and it's otherwise too close to tell if one is within that margin. Signs are counted likewise. A percentage is null where the mean size is within the margin. Agreement between methods doesn't show that they're right.", "quantities": [{"quantity": "the harmonic wavenumber of the highest local vibrational mode of the defect's light atoms and their neighbours, in cm⁻¹", "methods_and_checks": ["Plane-wave PAW DFT in VASP, by finite displacements, in cells of 64 to 224 sites. Each method relaxes the defect itself, on one fixed lattice. A mode counts as local only outside the host's phonon bands, so a defect with none may still vibrate faster than one whose mode lies in a gap between them. Another method's value is for the mode that is highest in r²SCAN, though it may not be that method's own highest. It's r²SCAN's value times their ratio, which may be from a smaller cell or fewer k-points. A small v is a vacancy. For modes of H, r²SCAN passed a check against 43 measured lines, mostly stretches, in Si, Ge, III–V and II–VI compounds and oxides. Taking the anharmonic fundamental where one is given, it was 3.3% off on average and 12% at worst, and its changes between defects in one host were 15% off, with the right sign in all 61 that were over 3%. Ten of those stretches have only a harmonic value, which was 5% too high on average. With the same anharmonic shifts, HSE06 was about 4% off (mostly too high), PBEsol 6% (mostly too low) and RPBE 3%."], "members": [{"member": "-1", "note": "In r²SCAN it lies 150% above the host's phonon bands. The light atom with the largest share is H (98%), which is nearest to Si at 1.64 Å.", "r²SCAN": 1299.0, "HSE06": 1274.0, "PBEsol": 1155.0, "RPBE": 1226.0}, {"member": "+1", "note": "In r²SCAN it lies 307% above the host's phonon bands. The light atom with the largest share is H (99%), which is nearest to Si at 1.56 Å and Ge at 1.66 Å. Its form may be metastable in r²SCAN.", "r²SCAN": 2115.0, "HSE06": 2112.0, "PBEsol": 1951.0, "RPBE": 2029.0}], "agreement": {"margin": 10.0, "all methods": {"on_each_member's_sign": {"agree": 2, "disagree": 0}, "on_each_pair's_order": {"agree": 1, "disagree": 0}}, "HSE06 against r²SCAN": {"on_each_member's_sign": {"agree": 2, "disagree": 0}, "on_each_pair's_order": {"agree": 1, "disagree": 0}, "mean_difference": -14.0, "mean_absolute_difference_as_percent_of_the_mean_size": 0.8, "mean_absolute_difference_in_changes_between_members_as_percent_of_their_mean_size": 2.7}, "PBEsol against r²SCAN": {"on_each_member's_sign": {"agree": 2, "disagree": 0}, "on_each_pair's_order": {"agree": 1, "disagree": 0}, "mean_difference": -154.0, "mean_absolute_difference_as_percent_of_the_mean_size": 9.0, "mean_absolute_difference_in_changes_between_members_as_percent_of_their_mean_size": 2.5}, "RPBE against r²SCAN": {"on_each_member's_sign": {"agree": 2, "disagree": 0}, "on_each_pair's_order": {"agree": 1, "disagree": 0}, "mean_difference": -79.5, "mean_absolute_difference_as_percent_of_the_mean_size": 4.7, "mean_absolute_difference_in_changes_between_members_as_percent_of_their_mean_size": 1.6}}}]}